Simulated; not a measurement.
{"material": "Pnnm Zr₂Se(100) on P4₃2₁2 SiO₂(001)", "family": "metals on semiconductors and insulators", "design": {"substrate": "SiO2 P4_32_12", "film": "Zr2Se", "fit": 1}, "method": "One abrupt interface between two stoichiometric slabs in vacuum, at 0 K, with the film strained to the substrate. Indices are on the axes of each space group's standard setting. Each crystal was relaxed beforehand in r²SCAN+rVV10 in VASP. The learned potential PET-MAD ranked its faces and endings, and with D3 chose the arrangement, and but for magnetic metals and some other magnets set the film's thinning and inner displacements and each slab's far face, which DFT holds as they are. r²SCAN+rVV10 in our DFT code (PAW, 480 eV, dipole correction) relaxed up to 6 Å on each side of the interface, and the same atoms of each slab alone, for up to three pairs of endings. The values are those of the pair whose joined cell has the lowest energy in that DFT, once their unlike far faces are allowed for. The joined cells have the same atoms, and what one far face costs more than another is taken from single points of the same method, on slabs as wide as one repeat of the ending, which have those far faces, as the potential relaxed them, under the same top. Band edges are those of the unstrained bulk crystals in HSE06, plus any spin–orbit shift, lined up by the atoms' potentials in each slab's middle, and followed to the interface along any field there.", "check_against_measurements": {"summary": "The barriers were compared with published measurements on 249 pairs, whatever face was measured and with a pair's two barriers related by its measured gap, and were 0.45 eV off for electrons and 0.53 for holes (root mean square), with the largest misses on wide gaps. Their differences between two substrates under one metal beat predicting none, though for electrons only narrowly without the gaps of over 5 eV, but those between two metals on one substrate didn't: they were 0.44 eV off against 0.38, though 70% of those measured at 0.2 eV or more had the right sign. The works were compared with those of 62 pairs, mostly from liquid drops on ceramics or glass and then raised by 28% (the median by which the solid metals' calculated surface energies exceed their liquids' measured surface tensions), and were 0.76 J/m² too high on average, most of all on nitrides, SiC and diamond, and their differences were worse than predicting none (1.04 against 0.54 J/m²). The dipole is unchecked. Where two metals' barriers were calculated to differ by 0.65 eV or more, the measured difference was typically a third of that, so a ranking of metals is the calculation's, and may not hold in real contacts. The 25 electron barriers that were calculated at 0.6 eV or less, with 1.5 eV or more for holes, were 0.5 eV too low on average. About a fifth of the library was added after this comparison: most of its magnets, ordered alloys and semimetals, every crystal of over 24 atoms, and those with Pr, Nd or a noble gas. Eleven electron barriers with those metals, seven of them Cr's, were then 0.77 eV off, or 0.43 without Cr on BN, which was 2.2 eV too low. Three more were stopped unfinished.", "properties": {"electron barrier": {"bar": "missed, with an error in a change of substrate of 0.63 eV, against a bar of 0.40 and 1.31 for predicting no change", "least_change_taken_as_resolved": "0.65 eV"}, "hole barrier": {"bar": "missed, with an error in a change of substrate of 0.80 eV, against a bar of 0.40 and 1.71 for predicting no change", "least_change_taken_as_resolved": "0.8 eV"}}, "failed": {"a barrier's change between two metals on one substrate": "an error of 0.44 eV, against a bar of 0.40 and 0.38 for predicting no change", "work of separation": "an error in a change of 1.04 J/m², against a bar of 0.45 and 0.54 for predicting no change"}}, "known_limit": "Against measurements of liquid metals on crystals with a gap, this method's works of separation did worse than predicting no change. They are those of ideal, clean faces, and can be many times the measured ones, above all on diamond, SiC and nitrides.", "warnings": ["Only those faces of SiO₂ that have small cells were tried, so it may have one of lower energy.", "This form of SiO₂ is keatite, and not cristobalite.", "Only those faces of Zr₂Se that have small cells were tried, so it may have one of lower energy.", "Nothing tests how far the two crystals would react in time, or whether this interface could be grown. Other faces, endings or oxygen contents can give very different values."], "caution": "Some of these results are doubtful; see the notes after them.", "substrate": {"formula": "SiO2", "space_group": "P4_32_12", "lattice_lengths_A": [7.518, 7.518, 8.595], "face": "(001)", "cells_in_the_ending": 1, "outer_planes_before_relaxing": "O, O at 0.5 Å, O at 0.9 Å, Si₃ at 1.3 Å (the cut goes through a plane of O₂, and leaves it partly filled, with O)", "on_the_relaxed_bare_face": "each element's outermost atom lies at a depth of 0.0 Å for O and 1.0 Å for Si", "hse06_gap_eV": 7.59, "r2scan_rvv10_gap_without_spin_orbit_coupling_eV": 6.26, "spin_orbit_coupling_included": false, "bare_ionisation_energy_eV": 10.99, "bare_electron_affinity_eV": 3.4}, "film": {"formula": "Zr2Se", "space_group": "Pnnm", "lattice_lengths_A": [12.661, 15.819, 3.618], "face": "(100)", "cells_in_the_ending": 1, "outer_planes_before_relaxing": "Se, ZrSe at 0.8 Å, Zr at 1.3 Å, Zr at 1.7 Å (the cut goes through a plane of Se₂, and leaves it partly filled, with Se)", "on_the_relaxed_bare_face": "each element's outermost atom lies at a depth of 0.0 Å for Se and 0.9 Å for Zr", "note": "The lattice lengths are the unstrained crystal's, and the bare levels the strained film's.", "bare_work_function_eV": 3.93}, "fit": "2 cells of Zr₂Se(100) on 2 of SiO₂(001), with [001] along [100], in 113.0 Å² and 234 atoms; the film is strained by +3.9% and −5.0% in the plane and +0.4% along its normal", "values": {"electron_barrier_eV": 2.93, "hole_barrier_eV": 4.66, "work_of_separation_J_per_m2": null, "shortest_distance_across_A": 1.95, "interface_dipole_eV": -2.4}, "standard_errors": {}, "definitions": {"electron_barrier_eV": "The substrate's conduction edge less the Fermi level.", "hole_barrier_eV": "The Fermi level less the substrate's valence edge.", "work_of_separation_J_per_m2": "The energy to part the interface into two relaxed slabs, with the film still strained.", "shortest_distance_across_A": "The shortest distance between an atom of the substrate and one of the film.", "interface_dipole_eV": "How far joining raises the film's levels against the substrate's, from where a common vacuum level puts them."}, "search": ["SiO₂ ends, before relaxing and in one cell of its face, in O, O at 0.5 Å, O at 0.9 Å, Si₃ at 1.3 Å (the cut goes through a plane of O₂, and leaves it partly filled, with O)", "Zr₂Se ends, before relaxing and in one cell of its face, in Se, ZrSe at 0.8 Å, Zr at 1.3 Å, Zr at 1.7 Å (the cut goes through a plane of Se₂, and leaves it partly filled, with Se)"], "other_endings": null, "bonding": "shortest distance across 1.95 Å (Zr–O, the film's atom first); contacts within 1.17 times their covalent radii and 0.7 Å of both atoms' shortest: Zr–O 8.0 per nm² at 1.95–2.44 Å, Se–Si 0.9 per nm² at 2.54 Å, Zr–Si 3.5 per nm² at 2.72–3.23 Å", "structure": {"cell_A": [[7.518, 0.0, 0.0], [0.0, 15.036, 0.0], [0.0, 0.0, 46.08]], "symbols": "O O O Si Si Si O O O O O O Si Si Si O O O O O O Si Si Si O O O O O O Si Si Si O O O O O O Si Si Si O O O O O O Si Si Si O O O O O O Si Si Si O O O O O O Si Si Si O O O O O O Si Si Si O O O O O O Si Si Si O O O O O O Si Si Si O O O O O O Si Si Si O O O O O O Si Si Si O O O O O O Si Si Si O O O O O O Si Si Si O O O O O O Si Si Si O O O O O O Si Si Si O O O O O O Si Si Si O O O Se Zr Se Zr Zr Zr Se Zr Zr Zr Zr Se Zr Zr Zr Se Zr Se Se Zr Se Zr Zr Zr Se Zr Zr Zr Zr Se Zr Zr Zr Se Zr Se Se Zr Se Zr Zr Zr Se Zr Zr Zr Zr Se Zr Zr Zr Se Zr Se Se Zr Se Zr Zr Zr Se Zr Zr Zr Zr Se Zr Zr Zr Se Zr Se", "substrate_atoms": 162, "positions_from_the_learned_potential_A": [[4.33, 6.55, 7.29], [5.36, 2.46, 6.97], [1.41, 6.57, 7.27], [3.01, 6.71, 8.04], [0.09, 6.74, 8.09], [6.2, 2.05, 8.14], [7.0, 0.65, 8.37], [2.71, 0.67, 8.74], [2.68, 5.61, 9.25], [6.93, 5.55, 8.85], [6.63, 2.97, 9.39], [2.98, 3.03, 9.83], [2.88, 1.45, 10.12], [3.31, 4.55, 10.26], [6.44, 4.47, 9.99], [4.92, 4.74, 10.42], [4.23, 0.96, 10.87], [1.58, 1.11, 11.02], [2.58, 4.83, 11.69], [7.46, 4.64, 11.21], [6.64, 0.86, 11.81], [5.08, 0.9, 12.24], [0.65, 0.65, 12.25], [1.09, 5.08, 12.27], [0.88, 6.63, 12.67], [4.7, 7.08, 13.05], [4.78, 2.21, 13.12], [1.02, 1.55, 13.52], [0.94, 4.2, 13.59], [4.64, 4.65, 13.97], [4.66, 6.2, 14.39], [4.4, 3.12, 14.4], [1.32, 2.86, 14.41], [2.87, 2.88, 14.82], [3.32, 6.58, 15.2], [5.97, 6.49, 15.27], [5.31, 2.73, 15.67], [0.44, 2.82, 15.74], [0.89, 6.64, 16.12], [2.44, 6.62, 16.54], [6.88, 6.88, 16.55], [6.62, 2.44, 16.55], [6.64, 0.89, 16.97], [2.82, 0.44, 17.35], [2.73, 5.31, 17.42], [6.49, 5.97, 17.82], [6.58, 3.32, 17.89], [2.88, 2.87, 18.27], [2.86, 1.32, 18.68], [3.12, 4.4, 18.69], [6.2, 4.66, 18.7], [4.65, 4.64, 19.12], [4.2, 0.94, 19.5], [1.55, 1.02, 19.57], [2.21, 4.78, 19.97], [7.08, 4.7, 20.04], [6.63, 0.88, 20.42], [5.09, 1.17, 20.81], [0.65, 0.65, 20.84], [0.9, 5.08, 20.83], [0.87, 6.62, 21.27], [4.71, 7.64, 22.14], [4.89, 2.7, 21.38], [1.2, 1.6, 22.02], [1.0, 4.23, 22.19], [4.52, 5.18, 22.8], [4.65, 6.67, 23.45], [4.57, 3.55, 22.75], [1.57, 2.9, 22.89], [3.13, 3.01, 23.25], [3.38, 7.06, 24.44], [6.02, 6.82, 24.38], [5.74, 3.17, 23.78], [0.79, 2.75, 24.29], [0.91, 7.35, 25.74], [2.62, 7.66, 25.81], [6.72, 7.32, 25.81], [6.8, 2.19, 24.44], [6.69, 0.68, 23.86], [2.93, 6.56, 27.07], [6.51, 2.12, 25.98], [4.33, 14.07, 7.29], [5.36, 9.98, 6.97], [1.41, 14.09, 7.27], [3.01, 14.23, 8.04], [0.09, 14.26, 8.09], [6.2, 9.57, 8.14], [7.0, 8.17, 8.37], [2.71, 8.19, 8.74], [2.68, 13.13, 9.25], [6.93, 13.07, 8.85], [6.63, 10.49, 9.39], [2.98, 10.55, 9.83], [2.88, 8.97, 10.12], [3.31, 12.07, 10.26], [6.44, 11.99, 9.99], [4.92, 12.26, 10.42], [4.23, 8.48, 10.87], [1.58, 8.62, 11.02], [2.58, 12.34, 11.69], [7.46, 12.16, 11.21], [6.64, 8.38, 11.81], [5.08, 8.42, 12.24], [0.65, 8.17, 12.25], [1.09, 12.6, 12.27], [0.88, 14.15, 12.67], [4.7, 14.6, 13.05], [4.78, 9.73, 13.12], [1.02, 9.06, 13.52], [0.94, 11.71, 13.59], [4.64, 12.17, 13.97], [4.66, 13.72, 14.39], [4.4, 10.64, 14.4], [1.32, 10.38, 14.41], [2.87, 10.4, 14.82], [3.32, 14.09, 15.2], [5.97, 14.01, 15.27], [5.31, 10.25, 15.67], [0.44, 10.33, 15.74], [0.89, 14.16, 16.12], [2.44, 14.14, 16.54], [6.88, 14.39, 16.55], [6.62, 9.96, 16.55], [6.64, 8.41, 16.97], [2.82, 7.95, 17.35], [2.73, 12.82, 17.42], [6.49, 13.49, 17.82], [6.58, 10.84, 17.89], [2.88, 10.39, 18.27], [2.86, 8.84, 18.68], [3.12, 11.92, 18.69], [6.2, 12.18, 18.7], [4.65, 12.16, 19.12], [4.2, 8.46, 19.5], [1.55, 8.54, 19.57], [2.21, 12.3, 19.97], [7.08, 12.22, 20.04], [6.63, 8.4, 20.42], [5.08, 8.59, 20.85], [0.64, 8.14, 20.82], [0.9, 12.6, 20.83], [0.87, 14.15, 21.27], [4.58, 0.04, 21.86], [4.84, 10.11, 21.37], [0.99, 9.01, 22.12], [0.99, 11.67, 22.14], [4.03, 12.41, 22.2], [4.22, 13.88, 22.84], [4.34, 10.89, 22.68], [1.38, 10.33, 22.94], [2.96, 10.28, 23.27], [2.84, 14.34, 23.6], [5.35, 13.56, 23.93], [5.45, 10.69, 23.85], [0.55, 10.32, 24.32], [0.4, 13.43, 24.06], [1.87, 13.59, 24.61], [6.6, 14.27, 24.65], [6.59, 10.4, 24.93], [6.35, 8.99, 25.8], [2.52, 12.42, 25.47], [6.54, 11.41, 26.2], [6.57, 7.64, 39.11], [4.7, 5.89, 38.18], [6.57, 11.21, 38.33], [4.69, 9.22, 37.8], [4.69, 2.38, 37.22], [6.57, 0.05, 37.08], [6.57, 4.4, 36.9], [4.7, 12.57, 36.85], [6.57, 7.21, 36.26], [6.58, 10.46, 35.55], [4.69, 5.0, 34.87], [6.58, 13.23, 34.99], [6.57, 2.48, 34.82], [4.7, 0.14, 34.48], [4.69, 8.49, 34.02], [6.57, 6.56, 33.58], [4.7, 11.9, 33.46], [4.7, 2.56, 32.83], [6.58, 10.07, 32.69], [6.58, 4.38, 32.06], [4.7, 14.07, 32.0], [6.58, 0.96, 31.55], [6.57, 7.67, 31.02], [4.69, 9.97, 30.65], [4.72, 5.76, 30.51], [6.58, 12.51, 30.68], [4.7, 2.97, 30.05], [4.71, 14.74, 29.39], [6.56, 5.16, 28.56], [4.7, 11.91, 28.72], [4.58, 7.55, 28.23], [6.58, 10.04, 27.95], [6.55, 1.75, 27.88], [4.62, 3.74, 27.31], [6.57, 13.35, 27.21], [4.58, 0.1, 26.63], [2.82, 7.64, 39.11], [0.94, 5.89, 38.18], [2.81, 11.21, 38.33], [0.94, 9.22, 37.8], [0.93, 2.38, 37.22], [2.81, 0.05, 37.08], [2.81, 4.4, 36.9], [0.94, 12.57, 36.85], [2.82, 7.21, 36.26], [2.82, 10.46, 35.55], [0.93, 5.0, 34.87], [2.82, 13.23, 34.99], [2.82, 2.48, 34.82], [0.94, 0.14, 34.48], [0.93, 8.49, 34.02], [2.81, 6.56, 33.58], [0.94, 11.9, 33.46], [0.94, 2.56, 32.83], [2.82, 10.07, 32.69], [2.82, 4.38, 32.06], [0.94, 14.07, 31.98], [2.81, 0.96, 31.54], [2.82, 7.66, 31.02], [0.94, 9.98, 30.66], [0.91, 5.75, 30.5], [2.82, 12.5, 30.68], [0.94, 2.95, 30.05], [0.95, 14.72, 29.32], [2.82, 5.12, 28.7], [0.93, 11.93, 28.71], [1.03, 7.52, 28.21], [2.77, 9.96, 28.02], [2.83, 1.74, 27.91], [1.0, 3.73, 27.32], [2.87, 13.26, 27.35], [1.14, 0.11, 26.49]], "relaxed_positions_A": [[4.33, 6.55, 7.29], [5.36, 2.46, 6.97], [1.41, 6.57, 7.27], [3.01, 6.71, 8.04], [0.09, 6.74, 8.09], [6.2, 2.05, 8.14], [7.0, 0.65, 8.37], [2.71, 0.67, 8.74], [2.68, 5.61, 9.25], [6.93, 5.55, 8.85], [6.63, 2.97, 9.39], [2.98, 3.03, 9.83], [2.88, 1.45, 10.12], [3.31, 4.55, 10.26], [6.44, 4.47, 9.99], [4.92, 4.74, 10.42], [4.23, 0.96, 10.87], [1.58, 1.11, 11.02], [2.58, 4.83, 11.69], [7.46, 4.64, 11.21], [6.64, 0.86, 11.81], [5.08, 0.9, 12.24], [0.65, 0.65, 12.25], [1.09, 5.08, 12.27], [0.88, 6.63, 12.67], [4.7, 7.08, 13.05], [4.78, 2.21, 13.12], [1.02, 1.55, 13.52], [0.94, 4.2, 13.59], [4.64, 4.65, 13.97], [4.66, 6.2, 14.39], [4.4, 3.12, 14.4], [1.32, 2.86, 14.41], [2.87, 2.88, 14.82], [3.32, 6.58, 15.2], [5.97, 6.49, 15.27], [5.31, 2.73, 15.67], [0.44, 2.82, 15.74], [0.89, 6.64, 16.12], [2.44, 6.62, 16.54], [6.88, 6.88, 16.55], [6.62, 2.44, 16.55], [6.64, 0.89, 16.97], [2.82, 0.44, 17.35], [2.73, 5.31, 17.42], [6.49, 5.97, 17.82], [6.58, 3.32, 17.89], [2.88, 2.87, 18.27], [2.86, 1.32, 18.68], [3.12, 4.4, 18.69], [6.2, 4.66, 18.7], [4.65, 4.64, 19.12], [4.2, 0.94, 19.5], [1.55, 1.02, 19.57], [2.21, 4.78, 19.97], [7.08, 4.7, 20.04], [6.63, 0.88, 20.42], [5.09, 1.17, 20.82], [0.65, 0.65, 20.85], [0.9, 5.08, 20.85], [0.88, 6.62, 21.26], [4.68, 7.62, 22.11], [4.89, 2.69, 21.39], [1.2, 1.6, 22.02], [1.0, 4.22, 22.19], [4.53, 5.16, 22.81], [4.63, 6.67, 23.45], [4.57, 3.53, 22.77], [1.56, 2.89, 22.91], [3.13, 3.0, 23.25], [3.36, 7.06, 24.43], [6.01, 6.87, 24.33], [5.74, 3.13, 23.79], [0.78, 2.75, 24.3], [0.88, 7.34, 25.79], [2.62, 7.69, 25.82], [6.68, 7.33, 25.8], [6.8, 2.16, 24.49], [6.71, 0.65, 23.9], [2.93, 6.6, 27.09], [6.52, 2.09, 26.03], [4.33, 14.07, 7.29], [5.36, 9.98, 6.97], [1.41, 14.09, 7.27], [3.01, 14.23, 8.04], [0.09, 14.26, 8.09], [6.2, 9.57, 8.14], [7.0, 8.17, 8.37], [2.71, 8.19, 8.74], [2.68, 13.13, 9.25], [6.93, 13.07, 8.85], [6.63, 10.49, 9.39], [2.98, 10.55, 9.83], [2.88, 8.97, 10.12], [3.31, 12.07, 10.26], [6.44, 11.99, 9.99], [4.92, 12.26, 10.42], [4.23, 8.48, 10.87], [1.58, 8.62, 11.02], [2.58, 12.34, 11.69], [7.46, 12.16, 11.21], [6.64, 8.38, 11.81], [5.08, 8.42, 12.24], [0.65, 8.17, 12.25], [1.09, 12.6, 12.27], [0.88, 14.15, 12.67], [4.7, 14.6, 13.05], [4.78, 9.73, 13.12], [1.02, 9.06, 13.52], [0.94, 11.71, 13.59], [4.64, 12.17, 13.97], [4.66, 13.72, 14.39], [4.4, 10.64, 14.4], [1.32, 10.38, 14.41], [2.87, 10.4, 14.82], [3.32, 14.09, 15.2], [5.97, 14.01, 15.27], [5.31, 10.25, 15.67], [0.44, 10.33, 15.74], [0.89, 14.16, 16.12], [2.44, 14.14, 16.54], [6.88, 14.39, 16.55], [6.62, 9.96, 16.55], [6.64, 8.41, 16.97], [2.82, 7.95, 17.35], [2.73, 12.82, 17.42], [6.49, 13.49, 17.82], [6.58, 10.84, 17.89], [2.88, 10.39, 18.27], [2.86, 8.84, 18.68], [3.12, 11.92, 18.69], [6.2, 12.18, 18.7], [4.65, 12.16, 19.12], [4.2, 8.46, 19.5], [1.55, 8.54, 19.57], [2.21, 12.3, 19.97], [7.08, 12.22, 20.04], [6.63, 8.4, 20.42], [5.08, 8.59, 20.86], [0.64, 8.14, 20.83], [0.9, 12.6, 20.84], [0.87, 14.15, 21.27], [4.59, 0.03, 21.86], [4.83, 10.11, 21.35], [1.01, 9.01, 22.12], [0.98, 11.66, 22.13], [4.02, 12.4, 22.19], [4.27, 13.86, 22.86], [4.33, 10.89, 22.67], [1.38, 10.33, 22.94], [2.96, 10.28, 23.26], [2.95, 14.33, 23.69], [5.47, 13.49, 23.85], [5.46, 10.65, 23.81], [0.54, 10.3, 24.31], [0.53, 13.43, 24.09], [1.98, 13.6, 24.72], [6.68, 14.21, 24.64], [6.58, 10.4, 24.92], [6.35, 9.02, 25.81], [2.59, 12.36, 25.52], [6.53, 11.44, 26.15], [6.58, 7.69, 39.17], [4.7, 5.94, 38.24], [6.58, 11.26, 38.39], [4.7, 9.27, 37.86], [4.7, 2.43, 37.28], [6.57, 0.1, 37.14], [6.58, 4.45, 36.96], [4.7, 12.62, 36.91], [6.58, 7.26, 36.32], [6.58, 10.51, 35.61], [4.7, 5.05, 34.93], [6.58, 13.29, 35.05], [6.58, 2.53, 34.88], [4.7, 0.19, 34.54], [4.7, 8.54, 34.08], [6.57, 6.61, 33.64], [4.7, 11.95, 33.52], [4.7, 2.61, 32.89], [6.58, 10.12, 32.75], [6.58, 4.43, 32.12], [4.7, 14.12, 32.05], [6.58, 1.0, 31.63], [6.57, 7.7, 31.08], [4.71, 10.01, 30.75], [4.72, 5.79, 30.55], [6.59, 12.55, 30.68], [4.69, 3.01, 30.11], [4.69, 14.76, 29.42], [6.56, 5.2, 28.59], [4.7, 11.9, 28.8], [4.63, 7.56, 28.25], [6.58, 10.11, 27.92], [6.55, 1.82, 27.96], [4.62, 3.76, 27.34], [6.53, 13.34, 27.21], [4.58, 0.11, 26.67], [2.82, 7.69, 39.17], [0.94, 5.94, 38.24], [2.82, 11.26, 38.39], [0.94, 9.27, 37.86], [0.94, 2.43, 37.28], [2.82, 0.1, 37.14], [2.82, 4.45, 36.96], [0.94, 12.62, 36.91], [2.82, 7.26, 36.32], [2.82, 10.51, 35.61], [0.94, 5.05, 34.93], [2.82, 13.29, 35.05], [2.82, 2.53, 34.88], [0.94, 0.19, 34.54], [0.94, 8.54, 34.08], [2.82, 6.61, 33.64], [0.94, 11.95, 33.52], [0.94, 2.61, 32.89], [2.82, 10.12, 32.75], [2.82, 4.43, 32.12], [0.95, 14.12, 32.02], [2.82, 1.0, 31.62], [2.82, 7.7, 31.05], [0.93, 10.02, 30.75], [0.91, 5.79, 30.55], [2.83, 12.49, 30.74], [0.94, 3.0, 30.11], [0.98, 14.73, 29.33], [2.82, 5.17, 28.71], [0.95, 11.91, 28.75], [1.01, 7.53, 28.21], [2.8, 9.94, 28.11], [2.84, 1.78, 27.96], [0.99, 3.76, 27.36], [2.91, 13.24, 27.39], [1.15, 0.11, 26.55]], "largest_force_eV_per_A": 0.051}, "notes_on_the_results": {"warnings": ["Alone, the slab of SiO₂ has states deep in its gap, as a face that isn't fully reconstructed does. Its bare levels, the dipole and the work may therefore be far from a real surface's, and so may the line-up where the crystals hardly bond.", "The joined cell has rearranged, moving an atom of O in SiO₂ by 1.7 Å, and another search could end elsewhere.", "Alone, the slab of SiO₂ has rearranged, moving an atom of O by 2.8 Å. Its bare levels are that slab's, and the work is measured against it.", "The comparison with measurements ranked the pairs of endings by their works of separation less the learned potential's costs of cutting their faces, and wasn't repeated with this ranking."], "why_null": "Values of work_of_separation_J_per_m2 and other_endings that aren't known to be sound are left out."}, "run_times": ["structure search with the learned potential PET-MAD and D3 (234 atoms): 837 s on 16 vCPUs (Intel Xeon).", "r²SCAN+rVV10 potentials and edges of a bulk crystal in our DFT code (36 atoms): 17 s on 16 vCPUs (Intel Xeon).", "HSE06 band edges of a bulk crystal in our DFT code (36 atoms): 9 s on 60 vCPUs (AMD EPYC).", "r²SCAN+rVV10 relaxation of a slab in our DFT code, 5 runs (72 to 234 atoms): 107 to 1,833 s each on 16 vCPUs (AMD EPYC, Intel Xeon).", "r²SCAN+rVV10 single point of a slab in our DFT code, 5 runs (72 to 234 atoms): 65 to 485 s each on 16 vCPUs (AMD EPYC, Intel Xeon).", "r²SCAN+rVV10 single points of two or three slabs that differ in their far faces, for the ranking, in our DFT code (81 atoms): 77 s on 16 vCPUs (Intel Xeon).", "HSE06 band edges of SiO₂, at listed points and over the zone, in our DFT code (36 atoms): 16 s on 16 vCPUs (AMD EPYC)."]}